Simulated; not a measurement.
{"material": "Cmcm KCuO₂(110) on P-3m1 HfS₂(0001)", "family": "junctions of semiconductors and insulators", "design": {"substrate": "HfS2", "film": "KCuO2", "fit": 1}, "method": "One abrupt interface between two stoichiometric slabs in vacuum, at 0 K, with the film strained to the substrate. Indices are on the axes of each space group's standard setting. Each crystal was relaxed beforehand in r²SCAN+rVV10 in VASP. The learned potential PET-MAD ranked its faces and endings, and with D3 chose the arrangement, and but for magnetic metals and some other magnets set the film's thinning and inner displacements and each slab's far face, which DFT holds as they are. r²SCAN+rVV10 in our DFT code (PAW, 480 eV, dipole correction) relaxed up to 6 Å on each side of the interface, and the same atoms of each slab alone, for up to three pairs of endings. The values are those of the pair with the highest work of separation less the cost of its two cuts, which is the potential's less what the bare slabs gain in DFT. Band edges are those of the unstrained bulk crystals in HSE06, plus any spin–orbit shift from r²SCAN in VASP, lined up by the atoms' potentials in each slab's middle, and followed to the interface along any field there.", "check_against_measurements": {"summary": "The valence offsets were compared with published measurements on 103 pairs, whatever face was measured, and the conduction offsets on 40, many of them derived from measured gaps. They were 0.91 and 0.93 eV off (root mean square). Half of the valence offsets were within 0.38 eV, but 19 missed by over 1 eV, and the worst by 3.9 eV. Sorted afterwards, those with a face that is said to be made neutral by a partly filled plane, or with a warning of a field, did no better than predicting no change, and those with a gap of over 6 eV were about 1.2 eV off. The work and the dipole are unchecked. About a fifth of the library was added after this comparison: most of its magnets, ordered alloys and semimetals, every crystal of over 24 atoms, and those with Pr, Nd or a noble gas.", "properties": {"valence offset": {"bar": "missed, with a mean error in a change of 0.92 eV, against a bar of 0.35 and 1.76 for predicting no change", "least_change_taken_as_resolved": "0.95 eV"}, "conduction offset": {"bar": "missed, with a mean error in a change of 0.70 eV, against a bar of 0.35 and 1.42 for predicting no change", "least_change_taken_as_resolved": "0.95 eV"}}}, "known_limit": "Our DFT code often warns that a k-mesh, which is shifted off Γ, lacks the crystal's symmetry. For 107 bulk crystals with that warning, the HSE06 gaps were within 0.1 eV of VASP's. Its effect on the slabs is untested.", "warnings": ["Nothing tests how far the two crystals would react in time, or whether this interface could be grown. Other faces, endings or oxygen contents can give very different values."], "caution": "Some of these results are doubtful; see the notes after them.", "substrate": {"formula": "HfS2", "space_group": "P-3m1", "lattice_lengths_A": [3.63, 3.63, 5.885], "face": "(0001)", "cells_in_the_ending": 1, "outer_planes_before_relaxing": "S, Hf at 1.4 Å, S at 2.9 Å", "on_the_relaxed_bare_face": "each element's outermost atom lies at a depth of 0.0 Å for S and 1.4 Å for Hf", "hse06_gap_eV": 1.85, "r2scan_rvv10_gap_without_spin_orbit_coupling_eV": 1.33, "spin_orbit_coupling_included": true, "bare_ionisation_energy_eV": 6.81, "bare_electron_affinity_eV": 4.96}, "film": {"formula": "KCuO2", "space_group": "Cmcm", "lattice_lengths_A": [4.301, 11.591, 5.406], "face": "(110)", "cells_in_the_ending": 1, "outer_planes_before_relaxing": "K, O₂ at 0.8 Å, Cu₂ at 1.2 Å, O₂ at 1.6 Å", "on_the_relaxed_bare_face": "each element's outermost atom lies at a depth of 0.0 Å for K, 0.8 Å for O and 1.1 Å for Cu", "note": "The lattice lengths are the unstrained crystal's, and the bare levels the strained film's.", "hse06_gap_eV": 2.94, "r2scan_rvv10_gap_without_spin_orbit_coupling_eV": 1.23, "spin_orbit_coupling_included": true, "bare_ionisation_energy_eV": 5.21, "bare_electron_affinity_eV": 2.26}, "fit": "2 cells of KCuO₂(110) on 6 of HfS₂(0001), with [1-10] along [1-100], in 68.5 Å² and 168 atoms; the film is strained by +1.7% and +0.7% in the plane and −1.9% along its normal", "values": {"valence_offset_eV": 0.33, "conduction_offset_eV": 1.42, "work_of_separation_J_per_m2": 0.25, "shortest_distance_across_A": 3.19, "interface_dipole_eV": -1.27, "alignment": "staggered (type II), with the lower conduction edge in HfS₂ and the higher valence edge in KCuO₂"}, "standard_errors": {}, "definitions": {"valence_offset_eV": "The film's valence edge less the substrate's.", "conduction_offset_eV": "The film's conduction edge less the substrate's.", "work_of_separation_J_per_m2": "The energy to part the interface into two relaxed slabs, with the film still strained.", "shortest_distance_across_A": "The shortest distance between an atom of the substrate and one of the film.", "interface_dipole_eV": "How far joining raises the film's levels against the substrate's, from where a common vacuum level puts them."}, "search": ["the learned potential PET-MAD, with D3's dispersion, relaxed 32 placings, and has a work of separation of 0.36 J/m² for this one", "HfS₂ ends, before relaxing and in one cell of its face, in S, Hf at 1.4 Å, S at 2.9 Å", "KCuO₂ ends, before relaxing and in one cell of its face, in K, O₂ at 0.8 Å, Cu₂ at 1.2 Å, O₂ at 1.6 Å"], "other_endings": [], "bonding": "shortest distance across 3.19 Å (K–S, the film's atom first); contacts within 1.17 times their covalent radii and 0.7 Å of both atoms' shortest: K–S 5.8 per nm² at 3.19–3.30 Å", "structure": {"cell_A": [[0.0, 6.287, 0.0], [-10.889, 0.0, 0.0], [0.0, 0.0, 60.48]], "symbols": "S Hf S S Hf S S Hf S S Hf S S Hf S S Hf S S Hf S S Hf S S Hf S S Hf S S Hf S S Hf S S Hf S S Hf S S Hf S S Hf S S Hf S S Hf S S Hf S S Hf S S Hf S S Hf S S Hf S S Hf S K O O Cu Cu O O K K O O Cu Cu O O K K O O Cu Cu O O K K O O Cu Cu O O K K O O Cu Cu O O K K O O Cu Cu O O K K O O Cu Cu O O K K O O Cu Cu O O K K O O Cu Cu O O K K O O Cu Cu O O K K O O Cu Cu O O K K O O Cu Cu O O K", "substrate_atoms": 72, "positions_from_the_learned_potential_A": [[-5.45, 1.04, 7.57], [-7.27, 6.27, 9.0], [-7.26, 2.09, 10.44], [-5.44, 1.05, 13.45], [-7.26, -0.0, 14.89], [-7.26, 2.1, 16.32], [-5.44, 1.05, 19.34], [-7.26, -0.0, 20.77], [-7.26, 2.1, 22.21], [-5.47, 1.04, 25.18], [-7.28, 6.28, 26.61], [-7.27, 2.09, 28.06], [-7.26, 4.18, 7.57], [-9.08, 3.13, 9.0], [-9.08, 5.23, 10.44], [-7.26, 4.19, 13.45], [-9.07, 3.14, 14.89], [-9.07, 5.24, 16.32], [-7.26, 4.19, 19.34], [-9.07, 3.14, 20.77], [-9.07, 5.24, 22.21], [-7.3, 4.18, 25.2], [-9.1, 3.12, 26.64], [-9.09, 5.22, 28.08], [-1.82, 1.04, 7.57], [-3.64, 6.27, 9.0], [-3.63, 2.09, 10.44], [-1.81, 1.05, 13.45], [-3.63, 6.29, 14.89], [-3.63, 2.1, 16.32], [-1.81, 1.05, 19.34], [-3.63, 6.29, 20.77], [-3.63, 2.1, 22.21], [-1.83, 1.04, 25.21], [-3.66, 6.28, 26.61], [-3.67, 2.09, 28.05], [-3.63, 4.18, 7.57], [-5.45, 3.13, 9.0], [-5.45, 5.23, 10.44], [-3.63, 4.19, 13.45], [-5.44, 3.14, 14.89], [-5.44, 5.24, 16.32], [-3.63, 4.19, 19.34], [-5.44, 3.14, 20.77], [-5.44, 5.24, 22.21], [-3.64, 4.18, 25.2], [-5.47, 3.15, 26.61], [-5.47, 5.24, 28.07], [-9.08, 1.04, 7.57], [-0.01, 6.27, 9.0], [-0.0, 2.09, 10.44], [-9.07, 1.05, 13.45], [0.0, 0.0, 14.89], [-0.0, 2.1, 16.32], [-9.07, 1.05, 19.34], [0.0, 0.0, 20.77], [-0.0, 2.1, 22.21], [-9.11, 1.03, 25.21], [-0.03, 6.28, 26.65], [-0.02, 2.08, 28.1], [-0.0, 4.18, 7.57], [-1.82, 3.13, 9.0], [-1.82, 5.23, 10.44], [-0.0, 4.19, 13.45], [-1.81, 3.14, 14.89], [-1.81, 5.24, 16.32], [-0.0, 4.19, 19.34], [-1.81, 3.14, 20.77], [-1.81, 5.24, 22.21], [-0.02, 4.18, 25.22], [-1.83, 3.13, 26.64], [-1.85, 5.23, 28.09], [-0.17, 5.1, 52.91], [-9.68, 3.07, 52.05], [-6.99, 3.07, 52.05], [-0.17, 1.9, 51.83], [-8.33, 1.87, 51.83], [-9.71, 0.7, 51.57], [-1.51, 0.7, 51.57], [-8.33, 4.92, 50.57], [-0.17, 0.72, 48.98], [-9.68, 4.89, 48.14], [-7.0, 4.89, 48.14], [-0.17, 3.75, 47.76], [-8.34, 3.71, 47.73], [-9.72, 2.57, 47.35], [-1.51, 2.58, 47.34], [-8.34, 0.43, 46.57], [-0.17, 2.27, 44.96], [-9.68, 0.12, 44.19], [-7.0, 0.12, 44.19], [-0.17, 5.28, 43.8], [-8.34, 5.23, 43.77], [-9.72, 4.1, 43.39], [-1.51, 4.1, 43.39], [-8.34, 1.95, 42.62], [-0.17, 3.79, 41.01], [-9.68, 1.64, 40.24], [-7.0, 1.64, 40.23], [-0.17, 0.51, 39.85], [-8.34, 0.46, 39.82], [-9.72, 5.62, 39.44], [-1.51, 5.62, 39.43], [-8.34, 3.47, 38.66], [-0.17, 5.31, 37.05], [-9.68, 3.16, 36.28], [-7.0, 3.16, 36.28], [-0.17, 2.03, 35.9], [-8.34, 1.99, 35.87], [-9.72, 0.86, 35.49], [-1.51, 0.87, 35.49], [-8.33, 5.03, 34.63], [-0.15, 0.83, 33.03], [-9.67, 5.05, 32.09], [-6.97, 5.05, 32.08], [-0.15, 3.88, 31.82], [-8.32, 3.85, 31.81], [-9.69, 2.68, 31.61], [-1.5, 2.68, 31.61], [-8.35, 0.67, 30.69], [-5.61, 5.1, 52.91], [-4.23, 3.07, 52.05], [-1.54, 3.07, 52.05], [-5.61, 1.9, 51.83], [-2.89, 1.87, 51.83], [-4.26, 0.7, 51.57], [-6.96, 0.7, 51.57], [-2.89, 4.92, 50.57], [-5.61, 0.72, 48.98], [-4.23, 4.89, 48.14], [-1.55, 4.89, 48.14], [-5.61, 3.75, 47.76], [-2.89, 3.71, 47.73], [-4.27, 2.57, 47.35], [-6.95, 2.58, 47.34], [-2.89, 0.43, 46.57], [-5.61, 2.27, 44.96], [-4.23, 0.12, 44.19], [-1.55, 0.12, 44.19], [-5.61, 5.28, 43.8], [-2.89, 5.23, 43.77], [-4.27, 4.1, 43.39], [-6.95, 4.1, 43.39], [-2.89, 1.95, 42.62], [-5.61, 3.79, 41.01], [-4.23, 1.64, 40.24], [-1.55, 1.64, 40.23], [-5.61, 0.51, 39.85], [-2.89, 0.46, 39.82], [-4.27, 5.62, 39.44], [-6.95, 5.62, 39.43], [-2.89, 3.47, 38.66], [-5.61, 5.31, 37.05], [-4.23, 3.16, 36.28], [-1.55, 3.16, 36.28], [-5.61, 2.03, 35.9], [-2.89, 1.99, 35.87], [-4.28, 0.86, 35.49], [-6.95, 0.86, 35.48], [-2.89, 5.03, 34.63], [-5.6, 0.83, 33.01], [-4.22, 5.04, 32.09], [-1.53, 5.04, 32.11], [-5.6, 3.88, 31.81], [-2.87, 3.84, 31.81], [-4.25, 2.68, 31.62], [-6.95, 2.68, 31.61], [-2.85, 0.64, 30.71]], "relaxed_positions_A": [[-5.45, 1.04, 7.57], [-7.27, 6.27, 9.0], [-7.26, 2.09, 10.44], [-5.44, 1.05, 13.45], [-7.26, 0.0, 14.89], [-7.26, 2.1, 16.32], [-5.44, 1.05, 19.34], [-7.26, 0.0, 20.77], [-7.26, 2.1, 22.21], [-5.47, 1.05, 25.21], [-7.28, 6.29, 26.64], [-7.27, 2.1, 28.09], [-7.26, 4.18, 7.57], [-9.08, 3.13, 9.0], [-9.08, 5.23, 10.44], [-7.26, 4.19, 13.45], [-9.07, 3.14, 14.89], [-9.07, 5.24, 16.32], [-7.26, 4.19, 19.34], [-9.07, 3.14, 20.77], [-9.07, 5.24, 22.21], [-7.29, 4.19, 25.22], [-9.1, 3.13, 26.66], [-9.09, 5.23, 28.1], [-1.82, 1.04, 7.57], [-3.64, 6.27, 9.0], [-3.63, 2.09, 10.44], [-1.81, 1.05, 13.45], [-3.63, 6.29, 14.89], [-3.63, 2.1, 16.32], [-1.81, 1.05, 19.34], [-3.63, 6.29, 20.77], [-3.63, 2.1, 22.21], [-1.83, 1.04, 25.22], [-3.66, 6.28, 26.64], [-3.66, 2.1, 28.08], [-3.63, 4.18, 7.57], [-5.45, 3.13, 9.0], [-5.45, 5.23, 10.44], [-3.63, 4.19, 13.45], [-5.44, 3.14, 14.89], [-5.44, 5.24, 16.32], [-3.63, 4.19, 19.34], [-5.44, 3.14, 20.77], [-5.44, 5.24, 22.21], [-3.64, 4.18, 25.22], [-5.47, 3.15, 26.65], [-5.46, 5.24, 28.11], [-9.08, 1.04, 7.57], [-0.01, 6.27, 9.0], [-0.0, 2.09, 10.44], [-9.07, 1.05, 13.45], [0.0, 0.0, 14.89], [0.0, 2.1, 16.32], [-9.07, 1.05, 19.34], [0.0, 0.0, 20.77], [0.0, 2.1, 22.21], [-9.1, 1.04, 25.22], [-0.02, 6.29, 26.66], [-0.02, 2.09, 28.12], [-0.0, 4.18, 7.57], [-1.82, 3.13, 9.0], [-1.82, 5.23, 10.44], [0.0, 4.19, 13.45], [-1.81, 3.14, 14.89], [-1.81, 5.24, 16.32], [0.0, 4.19, 19.34], [-1.81, 3.14, 20.77], [-1.81, 5.24, 22.21], [-0.02, 4.19, 25.23], [-1.83, 3.13, 26.66], [-1.84, 5.23, 28.11], [-0.16, 5.22, 52.84], [-9.67, 3.19, 51.98], [-6.98, 3.19, 51.98], [-0.16, 2.02, 51.76], [-8.32, 1.99, 51.76], [-9.7, 0.82, 51.5], [-1.51, 0.82, 51.5], [-8.32, 5.03, 50.5], [-0.16, 0.84, 48.9], [-9.67, 5.0, 48.07], [-6.99, 5.0, 48.07], [-0.16, 3.87, 47.69], [-8.33, 3.83, 47.66], [-9.71, 2.69, 47.27], [-1.5, 2.69, 47.27], [-8.33, 0.54, 46.5], [-0.16, 2.39, 44.89], [-9.67, 0.24, 44.12], [-6.99, 0.24, 44.11], [-0.16, 5.39, 43.73], [-8.33, 5.35, 43.7], [-9.71, 4.22, 43.32], [-1.5, 4.22, 43.32], [-8.33, 2.07, 42.55], [-0.16, 3.91, 40.93], [-9.67, 1.76, 40.16], [-6.99, 1.76, 40.16], [-0.16, 0.63, 39.78], [-8.33, 0.58, 39.75], [-9.71, 5.74, 39.37], [-1.5, 5.74, 39.36], [-8.33, 3.59, 38.59], [-0.16, 5.43, 36.98], [-9.67, 3.28, 36.21], [-6.99, 3.28, 36.21], [-0.16, 2.15, 35.82], [-8.33, 2.1, 35.79], [-9.71, 0.98, 35.42], [-1.5, 0.98, 35.42], [-8.33, 5.13, 34.62], [-0.16, 0.8, 33.01], [-9.67, 4.99, 32.12], [-6.98, 4.99, 32.11], [-0.16, 3.83, 31.83], [-8.32, 3.8, 31.82], [-9.7, 2.64, 31.57], [-1.5, 2.64, 31.58], [-8.34, 0.61, 30.77], [-5.6, 5.22, 52.84], [-4.22, 3.19, 51.98], [-1.53, 3.19, 51.98], [-5.6, 2.02, 51.76], [-2.88, 1.99, 51.76], [-4.25, 0.82, 51.5], [-6.95, 0.82, 51.5], [-2.88, 5.03, 50.5], [-5.6, 0.84, 48.9], [-4.22, 5.0, 48.07], [-1.54, 5.0, 48.07], [-5.61, 3.87, 47.69], [-2.88, 3.83, 47.66], [-4.27, 2.69, 47.27], [-6.95, 2.69, 47.27], [-2.88, 0.54, 46.5], [-5.61, 2.39, 44.89], [-4.22, 0.24, 44.12], [-1.54, 0.24, 44.11], [-5.61, 5.39, 43.73], [-2.88, 5.35, 43.7], [-4.27, 4.22, 43.32], [-6.95, 4.22, 43.32], [-2.88, 2.07, 42.55], [-5.61, 3.91, 40.93], [-4.22, 1.76, 40.16], [-1.54, 1.76, 40.16], [-5.61, 0.63, 39.78], [-2.88, 0.58, 39.75], [-4.27, 5.74, 39.37], [-6.95, 5.74, 39.36], [-2.88, 3.59, 38.59], [-5.61, 5.43, 36.98], [-4.22, 3.28, 36.21], [-1.54, 3.28, 36.21], [-5.61, 2.15, 35.82], [-2.88, 2.1, 35.79], [-4.27, 0.98, 35.42], [-6.94, 0.98, 35.42], [-2.88, 5.13, 34.62], [-5.6, 0.8, 33.01], [-4.22, 4.99, 32.12], [-1.54, 4.99, 32.13], [-5.6, 3.83, 31.83], [-2.88, 3.79, 31.82], [-4.25, 2.64, 31.58], [-6.95, 2.64, 31.58], [-2.87, 0.59, 30.78]], "largest_force_eV_per_A": 0.02}, "notes_on_the_results": {"warnings": ["The slab of KCuO₂ carries a field, by which its levels are put 0.14 eV higher at the interface than in its middle. The values are less sure for that."]}, "run_times": ["structure search with the learned potential PET-MAD and D3 (168 atoms): 233 s on 16 vCPUs (AMD EPYC).", "r²SCAN+rVV10 potentials and edges of a bulk crystal in our DFT code, 2 runs (3 to 8 atoms): 5 s each on 16 vCPUs (AMD EPYC).", "HSE06 band edges of a bulk crystal in our DFT code, 2 runs (3 to 8 atoms): 8 to 12 s each on 16 vCPUs (AMD EPYC).", "r²SCAN+rVV10 relaxation of a slab in our DFT code, 3 runs (72 to 168 atoms): 32 to 890 s each on 16 vCPUs (AMD EPYC, Intel Xeon).", "r²SCAN+rVV10 single point of a slab in our DFT code, 3 runs (72 to 168 atoms): 24 to 399 s each on 16 vCPUs (AMD EPYC, Intel Xeon)."]}